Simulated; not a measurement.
{"property": "ideal shear strength", "host": "PtCoO2", "host_structure": "delafossite", "load": "shear on (0 0 0 1) along [0 1 -1 0]", "series": ["Ideal strengths of delafossite PtCoO2", "The ideal strength of delafossite crystals in shear on (0 0 0 1) along [0 1 -1 0]"], "definition": "The crystal's (0 0 0 1) planes, whose normal is z, are sheared evenly towards [0 1 -1 0], which is x, with its atoms and the other five stresses relaxed. The ideal strength is the first peak of the true stress against the engineering strain, along a path that keeps the cell's periodicity and the symmetry that the load leaves. It is an upper bound for a crystal with no defects, and real ones usually fail far below it.", "method": "r²SCAN, PBEsol and RPBE each relaxed the crystal and followed its own path, in VASP 6.6.1 (a patched build), in a cell of 4 atoms with 5,324 k-points and Methfessel–Paxton smearing of 0.2 eV. All values are from plane waves to 600 eV and the PAW datasets Pt_sv_GW, Co_sv_GW and O_GW_new. Stresses were corrected for the basis's Pulay stress. An optimiser of ours relaxed whatever the load's symmetry leaves free, until what was left should change the stress by about 1% or 0.02 GPa, though a point, even the peak, can be some 6% high where the crystal is about to give way. The highest point was then nudged, within that symmetry, and relaxed again more tightly. A fall of under 2% or 0.12 GPa isn't counted as a peak. The peak is the highest calculated point, so its strain can be off by half a step, and its stress can be about 2% low. The runs had no spin, and at the highest stress a start from parallel moments found no lower state. r²SCAN's path was tested near its highest stress, and further back if it was unstable there. The test took the phonons by finite displacements (Phonopy), at the 8 wavevectors of a supercell of 32 atoms with 192 k-points, and long waves in every direction from the elastic constants under that stress. It misses instabilities at other wavevectors, and any that has healed by that strain. Wavevectors are in the conventional cell's reciprocal vectors. There is no spin–orbit coupling, zero-point motion or temperature.", "known_errors": "On the cases calculated so far, the main method missed its check against published measurements, most of them taken from abstracts or at second hand: a crystal's lowest limit in shear differed from the stress at an indenter's first pop-in by 38% (1.9 GPa) at the median of 22 crystals, and was the higher in 12, and the order was right in 83% of the pairs whose measurements differ by over 30%. In a sample of cases, a finer k-mesh with less smearing moved most peaks by under 1%, but several metals' by up to 7%. Where a curve pauses, the mesh can also decide whether that pause counts as the first peak, and so change the value severalfold. Single points in a second code, our DFT code, on the same structures gave most peak stresses within 2%, and all over 1 GPa within 6%. A metal's first slope is less certain than its peak. ", "peak_stress_GPa": {"r2SCAN": 33.4, "PBEsol": 29.4, "RPBE": 26.0}, "agreement": "The methods span 7.4 GPa, or 25% of their mean size.", "strain_at_the_peak_percent": {"r2SCAN": 36.8, "PBEsol": 35.0, "RPBE": 35.0}, "how_the_path_ends": {"r2SCAN, PBEsol and RPBE": "The stress passes through a smooth peak."}, "earlier_instability": "In r²SCAN no tested phonon or long wave is clearly unstable at a strain of 35.0%, where the stress is 98% of its highest.", "peak_stress_over_modulus_under_this_load_r2SCAN": 0.391, "unstrained_crystal": {"space_group": "R-3m (166)", "conventional_cell_to_which_the_indices_refer": {"r2SCAN": {"a_ang": 2.823, "c_ang": 17.803, "gamma": 120.0}, "PBEsol": {"a_ang": 2.81, "c_ang": 17.712, "gamma": 120.0}, "RPBE": {"a_ang": 2.881, "c_ang": 18.02, "gamma": 120.0}}, "modulus_under_this_load_from_the_elastic_constants_r2SCAN_GPa": 85, "the_same_from_a_parabola_through_the_path's_first_three_points_r2SCAN_GPa": 84, "structure_r2SCAN": {"cell_ang": [[0.815, -1.411, 5.934], [0.815, 1.411, 5.934], [-1.63, 0.0, 5.934]], "atoms_ang": ["Pt 0.000 0.000 0.000", "Co 0.000 0.000 8.902", "O 0.000 0.000 1.999", "O 0.000 0.000 15.804"]}}, "path_r2SCAN": {"columns": ["strain_percent", "stress_GPa", "energy_meV_per_atom", "volume_change_percent", "strain_along_z_percent", "the_Pt–O_bond_that_stretches_most_ang"], "rows": ["0.0 | 0.0 | 0.0 | 0.0 | 0.0 | 1.999", "1.4 | 1.18 | 0.5 | 0.0 | 0.0 | 1.999", "3.5 | 2.99 | 3.3 | 0.0 | 0.0 | 2.0", "7.0 | 6.03 | 13.4 | -0.1 | -0.2 | 2.002", "10.5 | 9.18 | 30.5 | -0.3 | -0.3 | 2.007", "14.0 | 12.5 | 54.9 | -0.5 | -0.6 | 2.013", "17.5 | 15.9 | 87.2 | -0.8 | -0.8 | 2.022", "21.0 | 19.5 | 127.7 | -1.0 | -1.0 | 2.034", "24.5 | 23.1 | 177.1 | -1.3 | -1.2 | 2.049", "28.0 | 26.7 | 235.6 | -1.6 | -1.2 | 2.069", "31.5 | 30.1 | 303.4 | -1.8 | -1.1 | 2.096", "35.0 | 32.7 | 379.6 | -2.0 | -0.7 | 2.132", "36.8 | 33.4 | 419.3 | -2.0 | -0.2 | 2.161", "38.5 | 33.0 | 458.8 | -1.9 | 0.6 | 2.202", "42.0 | 20.7 | 520.1 | 0.2 | 6.0 | 2.424"]}, "tests_of_stability_r2SCAN": {"columns": ["strain_percent", "lowest_phonon", "stiffness_of_the_softest_long_wave_GPa"], "rows": ["35.0 | 1.72 THz at q = (0, 0, 1.5) | 41.2"]}, "path_PBEsol_strain_percent_and_stress_GPa": "0.0 0.0; 1.4 1.16; 3.5 2.91; 7.0 5.84; 10.5 8.85; 14.0 11.9; 17.5 15.2; 21.0 18.5; 24.5 21.8; 28.0 25.0; 31.5 27.9; 35.0 29.4; 36.8 29.0; 38.5 26.8", "path_RPBE_strain_percent_and_stress_GPa": "0.0 0.0; 1.4 1.07; 3.5 2.69; 7.0 5.38; 10.5 8.1; 14.0 10.9; 17.5 13.8; 21.0 16.7; 24.5 19.7; 28.0 22.5; 31.5 24.9; 35.0 26.0; 35.9 25.7; 36.8 24.7; 38.5 13.1", "at_the_highest_stress_r2SCAN": {"space_group": "C2/m (12)", "stresses_xx_yy_zz_yz_xz_xy_GPa_tension_positive": [0.0, -0.05, -0.02, 0.0, 33.4, 0.0], "bonds_in_the_cell_with_their_lengths_unstrained_and_here_ang": ["2 Pt–O: 2.00 to 2.16", "2 Co–O: 1.90 to 1.99", "4 Co–O: 1.90 to 1.88"], "structure": {"cell_ang": [[2.955, -1.458, 5.925], [2.955, 1.458, 5.925], [0.632, 0.0, 5.925]], "atoms_ang": ["Pt 0.000 0.000 0.000", "Co 3.271 0.000 8.888", "O 0.929 0.000 1.951", "O 5.614 0.000 15.824"]}}, "run_times": ["r²SCAN relaxation of the crystal, in VASP (4 atoms): 6,281 s on 16 vCPUs (AMD EPYC).", "r²SCAN relaxations along the path, in VASP, 15 runs (4 atoms): 1,510 to 7,974 s each on 16 vCPUs (AMD EPYC, Intel Xeon).", "r²SCAN single point at the peak, and a trial of moments, in VASP (4 atoms): 16,017 s on 16 vCPUs (AMD EPYC).", "r²SCAN phonons and stiffness of the unstrained crystal, in VASP (32 atoms): 22,927 s on 32 vCPUs (AMD EPYC).", "r²SCAN phonons and stiffness of the strained crystal, in VASP (32 atoms): 34,264 s on 32 vCPUs (AMD EPYC).", "PBEsol relaxation of the crystal, in VASP (4 atoms): 387 s on 16 vCPUs (AMD EPYC).", "PBEsol relaxations along the path, in VASP, 5 runs (4 atoms): 1,274 to 2,400 s each on 16 vCPUs (AMD EPYC, Intel Xeon).", "RPBE relaxation of the crystal, in VASP (4 atoms): 739 s on 16 vCPUs (AMD EPYC).", "RPBE relaxations along the path, in VASP, 8 runs (4 atoms): 1,323 to 2,540 s each on 16 vCPUs (AMD EPYC, Intel Xeon)."]}